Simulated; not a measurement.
{"reaction": "Cu(dmap)2 + Si2H6 → Cu(SiH3)(dmap) + SiH3OCH(CH2N(CH3)2)(CH3)", "what": "Silylation in the gas: dmap on Cu changes places with SiH3 on the Si of Si2H6.", "abbreviations": {"dmap": "1-dimethylamino-2-propoxide, C5H12NO"}, "about": "One reaction of two uncharged molecules in the gas. The first is a precursor for atomic layer or chemical vapour deposition, a fragment of one or the product of its earlier exchanges, and the other a co-reactant, etchant, by-product or radical that it may meet. Such reactions run where doses overlap, and are only analogues of those on a surface. The reaction was listed by rule, so the same pair may react faster in another way, and its molecules may never have been made. Each is taken as a monomer, though some, such as BH3 and many of Al's, dimerise. Formulas show which atoms are joined, and no multiple bonds.", "method": {"program": "PySCF 2.15.1, in Gaussian basis sets with density fitting. Elements beyond Kr have scalar-relativistic core potentials, and lighter ones no relativity.", "search": "The learned potential OrbMol-v2 searched each molecule's shapes, conformers and spins. It sought the path from random guesses with the bonds half made, and by drawing the free molecules together, and followed each saddle down on both sides. Isomers of one complex are taken to interconvert freely.", "structures": "The lowest few forms of each molecule and the lowest path's saddles were relaxed in ωB97X-D3(BJ), in def2-TZVP with def2-SVP on C and H. So were that path's intermediates, and the reactants' complex and the deepest one where the potential binds them by over 34 kJ/mol, in one whole spin. That functional also gave the harmonic vibrations (by finite differences), the dipoles, the Mayer bond orders and the Hirshfeld charges, whose free atoms are spherical, spin-restricted Hartree–Fock ones.", "energies": "Single points on those structures in def2-TZVPD, with no counterpoise correction. ωB97M-V is the main method, and each molecule has the spin that is lowest in it. Open shells are unrestricted, and so is a singlet saddle, pair's complex or molecule with a partly filled d shell, where ωB97X-D3(BJ) finds that lower. Those states were tested for stability only in that functional, from which the others start. The d⁰ molecules of Cr, Ru and Os were tested too, unless a doubt says otherwise, but are taken as open shells only where all four functionals prefer that by 8 kJ/mol or more, since exact exchange favours it. Other singlet molecules are restricted and untested. r²SCAN has no exact exchange, and usually puts barriers too low. Spin–orbit coupling is left out, but for the levels of free O, OH and halogen atoms, which are from separate first-order PBE0 runs in our DFT code.", "thermal_terms": "Ideal gases at 1 bar, of rigid rotors with unscaled harmonic vibrations, each in one conformer. The entropy of modes under about 100 cm⁻¹ is damped by Grimme's formula. All the methods share these terms.", "rates": "Transition-state theory from the free reactants over each saddle, with Eckart's tunnelling. That is in series with their meeting, as hard spheres 5 Å across, and with the products' parting, by detailed balance with such a meeting (or for a single product, with its falling apart at kT/h). They're forward rates, in the limit of high pressure, with any complex in a steady state. An error of 10 kJ/mol changes one eightfold at 300 °C. The shared entropies' error can be tenfold too, and isn't in the spread."}, "known_errors": ["Against measurements on small molecules, ωB97M-V missed three of our five marks. Its reaction enthalpies are off by 7 kJ/mol on average (8%) in 27 cases with no transition metal, which passed, and by 20 (24%) in 14 with one, which missed. Its 16 rates of abstraction are off threefold on average, which passed. Its 12 other rates are off twentyfold, and their changes between like cases by 106%, which missed. The worst are its only two of transition metals: Ti(NMe2)4 with NH3 is ten million times too slow, for no known reason, and Fe(CO)4 with H2, which changes spin, 20,000 times too fast. Its 20 activation energies are off by 7 kJ/mol (42%), which missed. In that order CCSD(T), which lacks that Ti case, is off by 6%, 16%, elevenfold, eightfold and 21%. Four more cases have no calculated rate. Nearly all the rates are of silanes and germanes, and none is of Mo, W, Ru, Rh or Ir, nor of an exchange between centres, a silylation, an addition to an oxo or a transfer of O.", "In 47 random cases with a rate, most of them small, a separate search from other random starts gave one over ten times higher in 1 (2%), by 300,000 times, and over ten times lower in 2.", "DFT refines only the potential's lowest saddle for a stage, unless that fails. "], "molecules": {"Cu(dmap)2": {"spin": "doublet", "reacting_bonds": ["Cu–O 1.88 Å, order 0.75; summed over that group's 2 donor atoms, 1.17"], "charges_e": ["Cu +0.57"], "dipole_D": 0.18, "symmetry_number": 2}, "Si2H6": {"spin": "singlet", "reacting_bonds": ["Si–Si 2.33 Å, order 0.95"], "charges_e": ["Si +0.20"], "dipole_D": 0.0, "symmetry_number": 6}, "Cu(SiH3)(dmap)": {"spin": "doublet", "reacting_bonds": ["Cu–Si 2.31 Å, order 0.94"], "charges_e": ["Cu +0.47"], "dipole_D": 4.93, "symmetry_number": 1}, "SiH3OCH(CH2N(CH3)2)(CH3)": {"spin": "singlet", "reacting_bonds": ["Si–O 1.66 Å, order 1.09; summed over that group's 2 donor atoms, 1.21"], "charges_e": ["Si +0.32"], "dipole_D": 3.66, "symmetry_number": 1}}, "reaction_enthalpy_at_298_K_kJ_mol": {"ωB97M-V": 17.8, "PW6B95-D3(BJ)": 19.0, "PBE0-D3(BJ)": 23.0, "r²SCAN-D4": 24.5, "range": "6.7 kJ/mol, 32% of their mean size", "signs": "agree"}, "of_which_zero_point_kJ_mol": 3.8, "reaction_entropy_at_298_K_J_mol_K": 46.1, "ωB97M-V_reaction_free_energy_at_1_bar_kJ_mol": {"100 °C": 0.7, "200 °C": -3.8, "300 °C": -8.2, "400 °C": -12.5}, "paths": [{"whole_spin": "doublet", "tries": 224, "path": "The lowest found. A lower one may exist.", "stages": [{"saddle_between": "the reactants' complex and the products' complex, by descents on the potential, whose saddle is like this one", "imaginary_mode_cm-1": "94i", "enthalpy_over_the_free_reactants_at_298_K_kJ_mol": {"ωB97M-V": 30.8, "PW6B95-D3(BJ)": 21.5, "PBE0-D3(BJ)": 26.7, "r²SCAN-D4": 24.5, "range": "9.3 kJ/mol, 36% of their mean size", "signs": "agree"}, "of_which_zero_point_kJ_mol": 10.7, "entropy_at_298_K_J_mol_K": -193.8, "parting": ["Cu–O 1.98 Å, order 0.43; summed over that group's 2 donor atoms, 0.71", "Si–Si 2.53 Å, order 0.69"], "forming": ["Cu–Si 2.52 Å, order 0.41", "Si–O 1.85 Å, order 0.60"], "other_bonds_between_the_two": ["Cu–Si 2.62 Å, order 0.26"], "charge_on_the_first_reactants_atoms_e": 0.3, "spin_on_them": 0.89, "structure_Å": "Cu 0.00 0.00 0.00; C -0.10 1.42 -3.94; H 0.74 1.74 -4.58; H -0.77 2.29 -3.77; H -0.67 0.65 -4.47; C 0.41 0.88 -2.61; H 1.07 0.01 -2.80; O -0.69 0.48 -1.79; C 1.18 1.94 -1.82; H 0.50 2.78 -1.64; H 2.05 2.31 -2.39; N 1.59 1.40 -0.52; C 2.83 0.62 -0.60; H 2.99 0.10 0.35; H 2.76 -0.13 -1.40; H 3.69 1.28 -0.82; C 1.72 2.43 0.51; H 0.78 2.99 0.60; H 1.94 1.94 1.47; H 2.54 3.14 0.27; C 0.86 -0.19 3.98; H 1.41 0.76 3.91; H 1.59 -1.00 4.08; H 0.23 -0.16 4.89; C 0.02 -0.41 2.72; H -0.55 -1.35 2.86; O 0.84 -0.48 1.60; C -0.99 0.73 2.54; H -0.44 1.68 2.51; H -1.73 0.78 3.37; N -1.69 0.58 1.24; C -2.69 -0.49 1.32; H -2.21 -1.45 1.53; H -3.43 -0.28 2.12; H -3.21 -0.57 0.36; C -2.31 1.83 0.80; H -3.12 2.15 1.48; H -1.56 2.62 0.74; H -2.73 1.68 -0.21; Si 0.48 -2.41 -0.54; H 1.91 -2.15 -0.20; H 0.56 -3.32 -1.73; H -0.17 -3.15 0.57; Si -1.34 -1.26 -1.87; H -1.77 -2.68 -1.50; H -0.92 -1.48 -3.28; H -2.69 -0.64 -1.66"}], "lowest_complexes_found": [{"what": "the products' complex", "enthalpy_over_the_free_reactants_at_298_K_kJ_mol": {"ωB97M-V": -73.8, "PW6B95-D3(BJ)": -69.4, "PBE0-D3(BJ)": -59.1, "r²SCAN-D4": -58.7, "range": "15.1 kJ/mol, 23% of their mean size", "signs": "agree"}, "entropy_at_298_K_J_mol_K": -166.1, "parting": ["Cu–N 2.17 Å, order 0.30; summed over that group's 2 donor atoms, 0.35", "Si–Si 3.96 Å, order 0.02"], "forming": ["Cu–Si 2.35 Å, order 0.90", "Si–O 1.65 Å, order 1.05"], "charge_on_the_first_reactants_atoms_e": 0.2, "spin_on_them": 0.84}]}], "rates": {"°C": [100, 200, 300, 400], "log10_rate_constant_cm3_per_molecule_and_s": {"ωB97M-V": [-20.9, -19.8, -19.1, -18.5], "PW6B95-D3(BJ)": [-19.6, -18.8, -18.2, -17.8], "PBE0-D3(BJ)": [-20.3, -19.3, -18.7, -18.2], "r²SCAN-D4": [-20.0, -19.1, -18.5, -18.0], "range": [1.3, 1.0, 0.9, 0.7]}, "ωB97M-V_log10_chance_per_collision": [-11.4, -10.3, -9.6, -9.1], "ωB97M-V_limited_at_300_°C_by": "a saddle", "ωB97M-V_tunnelling_factor_at_the_highest_saddle": [1.0, 1.0, 1.0, 1.0]}, "run_times": ["search over shapes, conformers and spins, with the learned potential OrbMol-v2 (39 atoms): 197 s on 16 vCPUs (AMD EPYC).", "ωB97X-D3(BJ) relaxations and vibrations, and single points in four functionals, in PySCF (39 atoms): 6,426 s on 32 vCPUs (AMD EPYC).", "search over shapes, conformers and spins, with the learned potential OrbMol-v2, 3 runs (8 to 24 atoms): 16 to 151 s each on 4 vCPUs (AMD EPYC, Intel Xeon).", "ωB97X-D3(BJ) relaxations and vibrations, and single points in four functionals, in PySCF (8 atoms): 60 s on 4 vCPUs (AMD EPYC).", "ωB97X-D3(BJ) relaxations and vibrations, and single points in four functionals, in PySCF, 2 runs (23 to 24 atoms): 1,420 to 3,649 s each on 8 vCPUs (AMD EPYC, Intel Xeon).", "search for a reaction's path, with the learned potential OrbMol-v2 (47 atoms): 5,305 s on 16 vCPUs (AMD EPYC).", "ωB97X-D3(BJ) saddle search and vibrations, and single points in four functionals, in PySCF (47 atoms): 22,249 s on 32 vCPUs (AMD EPYC).", "ωB97X-D3(BJ) relaxation of a complex, its vibrations, and single points in four functionals, in PySCF (47 atoms): 18,000 s on 32 vCPUs (AMD EPYC).", "search for a reaction's path, with the learned potential OrbMol-v2 (47 atoms): 3,542 s on 32 vCPUs (AMD EPYC)."]}